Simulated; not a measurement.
{"formula": "Tc3Se4Cl", "space_group": "P-1", "property": "effective masses", "method": {"name": "r²SCAN+rVV10 without spin–orbit coupling or phonons, as the bare bands' conductivity masses, averaged over each edge's carriers at 300 K", "program": "The DFT code and BoltzTraP2 26.3.1", "known_error": "In our tests against HSE06 with spin–orbit coupling, r²SCAN's mean masses were 8% off for the electrons of 12 semiconductors and 13% off for the holes of nine, which were mostly too light."}, "notes": ["A carrier's mass is the harmonic mean over directions.", "The distance to the next band is the least at one k-point, among the states within 0.1 eV of the edge.", "Coordinates of k are in the reciprocal axes of the conventional cell."], "caution": "The crystal's structure or ground state is in some doubt; see the notes after the results.", "structure": {"cell": {"a": 6.595, "b": 6.636, "c": 8.755, "alpha": 76.71, "beta": 69.88, "gamma": 86.34}, "sites": [["Tc", "2i", 0.1074, 0.247, 0.4631], ["Tc", "2i", 0.1596, 0.6285, 0.2812], ["Tc", "2i", 0.2237, 0.5382, 0.5701], ["Se", "2i", 0.0444, 0.3394, 0.1893], ["Se", "2i", 0.1678, 0.1747, 0.7368], ["Se", "2i", 0.2814, 0.8987, 0.3928], ["Se", "2i", 0.4747, 0.4104, 0.3124], ["Cl", "2i", 0.3594, 0.7915, 0.0047]], "relaxed_in": "r²SCAN+rVV10", "starting_structure": "a guess, made by putting other elements into another crystal's structure, and relaxing or resizing it with learned potentials"}, "values": {"electron_mass_mₑ": 1.3, "electron_masses_by_direction_mₑ": {"at 9° from a": 0.53, "at 14° from b": 2.4, "at 7° from the normal to the ab plane": 12}, "electron_mass_within_layers_mₑ": 0.88, "electron_density_of_states_mass_mₑ": 2.7, "effective_density_of_conduction_states_at_300_K_per_cm3": 1.1e+20, "conduction_bottom_at": "near k = (0, 0.06, −0.22)", "distance_to_the_next_conduction_band_eV": 0.37, "hole_mass_mₑ": 0.68, "hole_masses_by_direction_mₑ": {"at 12° from [1−1−1]": 0.47, "at 5° from a": 0.68, "at 22° from [11−1]": 1.2}, "hole_mass_within_layers_mₑ": 0.67, "hole_density_of_states_mass_mₑ": 0.67, "effective_density_of_valence_states_at_300_K_per_cm3": 1.4e+19, "valence_top_at": "Γ", "distance_to_the_next_valence_band_eV": 0.1}, "ground_state": {"method": "r²SCAN+rVV10", "program": "dft", "energy_above_hull_meV_per_atom": 0, "magnetic_order": "none"}, "notes_on_the_results": {"notes": ["The conduction band comes within 0.02 eV of its bottom at Γ too.", "The remaining notes are on the crystal's structure and ground state.", "At its size, the gap in r²SCAN+rVV10 is typically 20 to 40% too narrow, by our tests, and can be under half the real one."]}, "run_times": {"this_property": ["r²SCAN+rVV10 single point with band energies, 6 runs (16 atoms, 75 k-points): from 12 s (bands at 1 k-point) to 69 s (bands at 320 k-points) on 16 vCPUs (Intel Xeon), summing to 4.4 min.", "BoltzTraP2, band interpolation and Boltzmann transport (16 atoms, 6 bands, 613 irreducible k-points): 9 s on 4 vCPUs (Intel Xeon).", "Together these used 71 vCPU-minutes."]}}